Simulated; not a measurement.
{"material": "Cmc2₁ SrBi₂Ta₂O₉(100) on Fd-3m Co₃O₄(100)", "family": "junctions of semiconductors and insulators", "design": {"substrate": "Co3O4", "film": "SrBi2Ta2O9", "fit": 1}, "method": "One abrupt interface between two stoichiometric slabs in vacuum, at 0 K, with the film strained to the substrate. Indices are on the axes of each space group's standard setting. Each crystal was relaxed beforehand in r²SCAN+rVV10 in VASP. The learned potential PET-MAD ranked its faces and endings, and with D3 chose the arrangement, and but for magnetic metals and some other magnets set the film's thinning and inner displacements and each slab's far face, which DFT holds as they are. r²SCAN+rVV10 in our DFT code (PAW, 480 eV, dipole correction) relaxed up to 6 Å on each side of the interface, and the same atoms of each slab alone, for up to three pairs of endings. The values are those of the pair with the highest work of separation less the cost of its two cuts, which is the potential's less what the bare slabs gain in DFT. Band edges are those of the unstrained bulk crystals in HSE06, plus any spin–orbit shift from r²SCAN in VASP, lined up by the atoms' potentials in each slab's middle, and followed to the interface along any field there.", "check_against_measurements": {"summary": "The valence offsets were compared with published measurements on 103 pairs, whatever face was measured, and the conduction offsets on 40, many of them derived from measured gaps. They were 0.91 and 0.93 eV off (root mean square). Half of the valence offsets were within 0.38 eV, but 19 missed by over 1 eV, and the worst by 3.9 eV. Sorted afterwards, those with a face that is said to be made neutral by a partly filled plane, or with a warning of a field, did no better than predicting no change, and those with a gap of over 6 eV were about 1.2 eV off. The work and the dipole are unchecked. About a fifth of the library was added after this comparison: most of its magnets, ordered alloys and semimetals, every crystal of over 24 atoms, and those with Pr, Nd or a noble gas.", "properties": {"valence offset": {"bar": "missed, with a mean error in a change of 0.92 eV, against a bar of 0.35 and 1.76 for predicting no change", "least_change_taken_as_resolved": "0.95 eV"}, "conduction offset": {"bar": "missed, with a mean error in a change of 0.70 eV, against a bar of 0.35 and 1.42 for predicting no change", "least_change_taken_as_resolved": "0.95 eV"}}}, "known_limit": "Our DFT code often warns that a k-mesh, which is shifted off Γ, lacks the crystal's symmetry. For 107 bulk crystals with that warning, the HSE06 gaps were within 0.1 eV of VASP's. Its effect on the slabs is untested.", "warnings": ["HSE06 can miss a magnet's gap by over 1 eV. It makes those of iron(III)'s and chromium(III)'s oxides too wide, and those of manganese(II)'s compounds too narrow.", "Only those faces of SrBi₂Ta₂O₉ that have small cells were tried, so it may have one of lower energy.", "Nothing tests how far the two crystals would react in time, or whether this interface could be grown. Other faces, endings or oxygen contents can give very different values."], "caution": "Some of these results are doubtful; see the notes after them.", "substrate": {"formula": "Co3O4", "space_group": "Fd-3m", "lattice_lengths_A": [8.024, 8.024, 8.024], "face": "(100)", "cells_in_the_ending": 1, "outer_planes_before_relaxing": "CoO₂, Co at 1.1 Å, Co₂O₄ at 2.1 Å (the cut goes through a plane of Co₂O₄, and leaves it partly filled, with CoO₂)", "on_the_relaxed_bare_face": "each element's outermost atom lies at a depth of 0.0 Å for O and 0.3 Å for Co", "space_group_note": "The group is that without the spins. The cell was relaxed in a magnetic order of lower symmetry.", "hse06_gap_eV": 3.2, "r2scan_rvv10_gap_without_spin_orbit_coupling_eV": 1.04, "spin_orbit_coupling_included": false, "bare_ionisation_energy_eV": 7.34, "bare_electron_affinity_eV": 4.14}, "film": {"formula": "SrBi2Ta2O9", "space_group": "Cmc2_1", "lattice_lengths_A": [24.755, 5.533, 5.518], "face": "(100)", "cells_in_the_ending": 1, "outer_planes_before_relaxing": "O₂, Bi₂ at 1.3 Å, O₂ at 2.3 Å (the cut goes through a plane of O₄, and leaves it partly filled, with O₂)", "on_the_relaxed_bare_face": "each element's outermost atom lies at a depth of 0.0 Å for O, 1.1 Å for Bi, 4.2 Å for Ta and 6.2 Å for Sr", "note": "The lattice lengths are the unstrained crystal's, and the bare levels the strained film's.", "hse06_gap_eV": 3.74, "r2scan_rvv10_gap_without_spin_orbit_coupling_eV": 2.9, "spin_orbit_coupling_included": true, "bare_ionisation_energy_eV": 8.66, "bare_electron_affinity_eV": 4.93}, "fit": "1 cell of SrBi₂Ta₂O₉(100) on 1 of Co₃O₄(100), with [001] along [011], in 32.2 Å² and 133 atoms; the film is strained by +2.8% and +2.5% in the plane and −1.6% along its normal", "values": {"valence_offset_eV": -0.68, "conduction_offset_eV": -0.15, "work_of_separation_J_per_m2": 1.94, "shortest_distance_across_A": 1.88, "interface_dipole_eV": 0.64, "alignment": "between types I and II, as the two conduction edges are nearly level"}, "standard_errors": {}, "definitions": {"valence_offset_eV": "The film's valence edge less the substrate's.", "conduction_offset_eV": "The film's conduction edge less the substrate's.", "work_of_separation_J_per_m2": "The energy to part the interface into two relaxed slabs, with the film still strained.", "shortest_distance_across_A": "The shortest distance between an atom of the substrate and one of the film.", "interface_dipole_eV": "How far joining raises the film's levels against the substrate's, from where a common vacuum level puts them."}, "search": ["the learned potential PET-MAD, with D3's dispersion, relaxed 64 placings, and has a work of separation of 2.05 J/m² for this one", "Co₃O₄ ends, before relaxing and in one cell of its face, in CoO₂, Co at 1.1 Å, Co₂O₄ at 2.1 Å (the cut goes through a plane of Co₂O₄, and leaves it partly filled, with CoO₂)", "SrBi₂Ta₂O₉ ends, before relaxing and in one cell of its face, in O₂, Bi₂ at 1.3 Å, O₂ at 2.3 Å (the cut goes through a plane of O₄, and leaves it partly filled, with O₂)", "the potential has no spin, and was given Ni in place of Co", "in the search, magnetic Co₃O₄ kept its bulk's structure throughout"], "other_endings": [], "bonding": "shortest distance across 1.88 Å (O–Co, the film's atom first); contacts within 1.17 times their covalent radii and 0.7 Å of both atoms' shortest: O–Co 9.3 per nm² at 1.88–2.05 Å, Bi–O 3.1 per nm² at 2.27 Å", "magnetism": ["bulk Co₃O₄ is antiferromagnetic, with 2.5 µB on Co, which came lowest from 2 collinear starts in VASP's r²SCAN before it was relaxed, by 16 meV for each magnetic atom; longer and non-collinear orders weren't tried, and the real crystal's may differ", "in our DFT code's spheres, which differ from VASP's, its magnetic atoms nearest the interface have 2.3 µB on Co, against 2.3 µB on Co at the bare face; inside the slab they have 2.3 µB on Co", "Co₃O₄'s cells are counted as magnetic ones, and its slab's moments needn't cancel", "with spins started as in the bulk, the joined cell has −1.0 µB, and its parts −3.0"], "moments_of_the_structures_atoms_bohr_magnetons": [-0.51, 0.7, 0.01, -2.51, 0.11, -0.02, -0.04, -0.02, -0.09, -0.07, 2.3, -0.06, -0.06, -0.0, -0.0, 0.04, 0.04, -2.34, 0.05, 0.05, -0.0, -0.0, -0.05, -0.05, 2.33, -0.05, -0.05, -0.0, -0.0, 0.05, 0.05, -2.33, 0.05, 0.05, -0.0, -0.0, -0.05, -0.05, 2.33, -0.05, -0.05, -0.0, -0.0, 0.05, 0.05, -2.33, 0.05, 0.05, -0.0, -0.0, -0.05, -0.05, 2.33, -0.05, -0.05, -0.0, -0.0, 0.05, 0.05, -2.33, 0.05, 0.05, -0.01, 0.0, -0.05, -0.05, 2.35, -0.04, -0.05, -0.0, -0.01, 0.04, 0.11, -2.32, -0.03, 1.51, 0.01, -0.0, 0.0, 0.0, -0.0, 0.0, -0.0, -0.0, 0.0, -0.0, 0.0, 0.0, 0.0, -0.0, 0.0, -0.0, -0.0, -0.0, 0.0, 0.0, 0.0, -0.0, -0.0, -0.0, 0.0, 0.0, -0.0, 0.0, -0.0, 0.0, 0.0, 0.0, 0.0, 0.0, 0.0, 0.0, 0.0, 0.0, -0.0, 0.0, 0.0, 0.0, 0.0, 0.0, 0.0, 0.0, 0.0, -0.0, -0.0, 0.0, 0.0, 0.01, 0.0, 0.0, 0.0, 0.03, 0.01], "structure": {"cell_A": [[5.674, 0.0, 0.0], [0.0, 5.674, 0.0], [0.0, 0.0, 61.44]], "symbols": "O Co O Co O O Co Co O O Co O O Co Co O O Co O O Co Co O O Co O O Co Co O O Co O O Co Co O O Co O O Co Co O O Co O O Co Co O O Co O O Co Co O O Co O O Co Co O O Co O O Co Co O O Co O Co O O O Bi Bi O O Ta Ta O O O O Sr Sr O O O O O O Ta Ta O O Bi Bi O O O O Bi Bi O O Ta Ta O O O O Sr Sr O O O O Ta Ta O O O O Bi Bi O O", "substrate_atoms": 77, "positions_from_the_learned_potential_A": [[4.11, 5.67, 6.98], [2.84, 1.42, 7.08], [1.56, 2.84, 7.18], [-0.0, 5.67, 8.08], [2.84, 4.11, 8.98], [2.84, 1.56, 8.98], [1.42, 2.84, 9.09], [4.26, 2.84, 9.09], [-0.0, 1.56, 9.19], [-0.0, 4.11, 9.19], [2.84, 5.67, 10.09], [4.4, 2.84, 10.99], [1.27, 2.84, 10.99], [0.0, 4.26, 11.09], [5.67, 1.42, 11.09], [1.27, 5.67, 11.2], [4.4, 5.67, 11.2], [2.84, 2.84, 12.1], [0.0, 1.27, 13.0], [0.0, 4.4, 13.0], [4.26, 5.67, 13.1], [1.42, -0.0, 13.1], [2.84, 4.4, 13.2], [2.84, 1.27, 13.2], [0.0, 2.84, 14.1], [1.56, -0.0, 15.0], [4.11, -0.0, 15.0], [2.84, 1.42, 15.11], [2.84, 4.26, 15.11], [4.11, 2.84, 15.21], [1.56, 2.84, 15.21], [5.67, -0.0, 16.11], [2.84, 4.11, 17.01], [2.84, 1.56, 17.01], [1.42, 2.84, 17.11], [4.26, 2.84, 17.11], [0.0, 1.56, 17.21], [0.0, 4.11, 17.21], [2.84, -0.0, 18.11], [4.4, 2.84, 19.01], [1.27, 2.84, 19.01], [-0.0, 4.26, 19.12], [-0.0, 1.42, 19.12], [1.27, -0.0, 19.22], [4.4, -0.0, 19.22], [2.84, 2.84, 20.12], [0.0, 1.27, 21.02], [0.0, 4.4, 21.02], [4.26, 5.67, 21.12], [1.42, -0.0, 21.12], [2.84, 4.4, 21.23], [2.84, 1.27, 21.23], [0.0, 2.84, 22.13], [1.56, -0.0, 23.03], [4.11, 5.67, 23.03], [2.84, 1.42, 23.13], [2.84, 4.26, 23.13], [4.11, 2.84, 23.23], [1.56, 2.84, 23.23], [0.0, 0.0, 24.13], [2.84, 4.11, 25.03], [2.84, 1.56, 25.03], [1.42, 2.84, 25.14], [4.26, 2.84, 25.14], [0.0, 1.56, 25.24], [0.0, 4.11, 25.24], [2.84, 5.67, 26.14], [4.4, 2.84, 27.04], [1.27, 2.84, 27.04], [0.0, 4.26, 27.14], [-0.0, 1.42, 27.14], [1.27, 5.67, 27.24], [4.4, 5.67, 27.24], [2.84, 2.84, 28.14], [0.0, 4.4, 29.04], [1.42, 5.67, 29.15], [2.84, 1.27, 29.25], [4.28, 0.72, 54.46], [1.45, 1.25, 54.46], [2.69, 0.08, 53.34], [5.52, 1.88, 53.34], [0.14, 0.12, 52.08], [2.98, 1.84, 52.08], [0.02, 5.25, 50.27], [2.85, 2.38, 50.27], [1.57, 3.84, 50.32], [4.4, 3.79, 50.31], [4.34, 0.93, 49.85], [1.51, 1.03, 49.86], [0.0, 2.41, 48.25], [2.84, 5.22, 48.25], [3.01, 2.63, 48.25], [0.19, 5.01, 48.25], [1.49, 1.05, 46.55], [4.33, 0.92, 46.56], [4.42, 3.77, 46.21], [1.6, 3.88, 46.19], [2.85, 2.39, 46.2], [0.01, 5.24, 46.2], [3.06, 2.05, 44.37], [0.2, 5.57, 44.36], [5.26, 2.16, 43.39], [2.42, 5.39, 43.37], [4.11, 3.69, 42.2], [1.27, 3.9, 42.2], [1.27, 1.06, 42.12], [4.11, 0.85, 42.13], [2.42, 2.55, 40.96], [5.26, 5.0, 40.94], [0.2, 2.73, 39.96], [3.06, 4.89, 39.95], [0.01, 2.4, 38.12], [2.85, 5.23, 38.12], [1.6, 1.04, 38.12], [4.43, 0.93, 38.11], [4.33, 3.76, 37.76], [1.49, 3.89, 37.77], [0.0, 5.25, 36.07], [2.84, 2.38, 36.07], [3.01, 5.47, 36.07], [0.19, 2.17, 36.07], [1.53, 3.84, 34.21], [4.34, 3.76, 34.51], [2.89, 5.28, 34.05], [5.64, 2.42, 34.0], [4.4, 0.94, 34.12], [1.58, 1.0, 34.03], [3.31, 4.87, 32.23], [5.54, 2.7, 32.17], [4.4, 0.03, 30.28], [1.82, 3.5, 31.28], [1.07, 5.48, 30.97], [2.86, 4.23, 29.4]], "relaxed_positions_A": [[4.11, 5.67, 6.98], [2.84, 1.42, 7.08], [1.56, 2.84, 7.18], [0.0, 5.67, 8.08], [2.84, 4.11, 8.98], [2.84, 1.56, 8.98], [1.42, 2.84, 9.09], [4.26, 2.84, 9.09], [0.0, 1.56, 9.19], [0.0, 4.11, 9.19], [2.84, 5.67, 10.09], [4.4, 2.84, 10.99], [1.27, 2.84, 10.99], [0.0, 4.26, 11.09], [5.67, 1.42, 11.09], [1.27, 5.67, 11.2], [4.4, 5.67, 11.2], [2.84, 2.84, 12.1], [0.0, 1.27, 13.0], [0.0, 4.4, 13.0], [4.26, 5.67, 13.1], [1.42, 0.0, 13.1], [2.84, 4.4, 13.2], [2.84, 1.27, 13.2], [0.0, 2.84, 14.1], [1.56, 0.0, 15.0], [4.11, 0.0, 15.0], [2.84, 1.42, 15.11], [2.84, 4.26, 15.11], [4.11, 2.84, 15.21], [1.56, 2.84, 15.21], [5.67, 0.0, 16.11], [2.84, 4.11, 17.01], [2.84, 1.56, 17.01], [1.42, 2.84, 17.11], [4.26, 2.84, 17.11], [0.0, 1.56, 17.21], [0.0, 4.11, 17.21], [2.84, 0.0, 18.11], [4.4, 2.84, 19.01], [1.27, 2.84, 19.01], [0.0, 4.26, 19.12], [0.0, 1.42, 19.12], [1.27, 0.0, 19.22], [4.4, 0.0, 19.22], [2.84, 2.84, 20.12], [0.0, 1.27, 21.02], [0.0, 4.4, 21.02], [4.26, 5.67, 21.12], [1.42, 0.0, 21.12], [2.84, 4.4, 21.23], [2.84, 1.27, 21.23], [0.0, 2.84, 22.13], [1.56, 0.0, 23.03], [4.11, 5.67, 23.03], [2.84, 1.42, 23.13], [2.84, 4.26, 23.13], [4.11, 2.84, 23.23], [1.56, 2.84, 23.23], [-0.0, -0.02, 24.12], [2.84, 4.11, 25.04], [2.84, 1.55, 25.03], [1.42, 2.84, 25.13], [4.26, 2.83, 25.13], [0.01, 1.57, 25.2], [-0.0, 4.11, 25.24], [2.89, 5.66, 26.2], [4.41, 2.8, 27.03], [1.28, 2.82, 27.01], [-0.0, 4.23, 27.17], [0.01, 1.38, 27.08], [1.27, 5.69, 27.28], [4.46, 5.69, 27.27], [2.85, 2.73, 28.13], [0.12, 4.2, 29.02], [1.39, 5.65, 29.19], [2.34, 1.47, 29.43], [4.25, 0.69, 54.23], [1.42, 1.22, 54.23], [2.66, 0.05, 53.11], [5.49, 1.85, 53.11], [0.11, 0.09, 51.85], [2.95, 1.8, 51.85], [-0.01, 5.22, 50.05], [2.83, 2.35, 50.04], [1.54, 3.81, 50.09], [4.37, 3.76, 50.09], [4.31, 0.9, 49.63], [1.48, 1.0, 49.63], [-0.02, 2.38, 48.02], [2.81, 5.18, 48.02], [2.98, 2.6, 48.02], [0.16, 4.98, 48.02], [1.46, 1.02, 46.32], [4.3, 0.89, 46.33], [4.39, 3.74, 45.98], [1.57, 3.85, 45.96], [2.82, 2.36, 45.97], [-0.02, 5.2, 45.97], [3.03, 2.02, 44.14], [0.17, 5.54, 44.14], [5.23, 2.13, 43.16], [2.4, 5.36, 43.14], [4.08, 3.66, 41.97], [1.25, 3.87, 41.97], [1.25, 1.03, 41.9], [4.08, 0.82, 41.9], [2.39, 2.52, 40.73], [5.23, 4.97, 40.71], [0.17, 2.7, 39.73], [3.03, 4.86, 39.72], [-0.02, 2.37, 37.89], [2.82, 5.2, 37.89], [1.57, 1.01, 37.9], [4.4, 0.9, 37.88], [4.3, 3.73, 37.53], [1.46, 3.86, 37.54], [-0.02, 5.22, 35.84], [2.81, 2.35, 35.84], [2.98, 5.44, 35.84], [0.16, 2.14, 35.84], [1.5, 3.81, 33.94], [4.31, 3.74, 34.26], [2.86, 5.26, 33.82], [5.6, 2.38, 33.78], [4.36, 0.92, 33.94], [1.55, 0.98, 33.81], [3.36, 4.91, 32.01], [5.51, 2.56, 31.94], [4.43, -0.07, 30.16], [1.8, 3.34, 31.14], [0.89, 5.32, 30.97], [2.87, 4.24, 29.34]], "largest_force_eV_per_A": 0.028}, "notes_on_the_results": {"warnings": ["Alone, the slab of Co₃O₄ has states deep in its gap, as a face that isn't fully reconstructed does. Its bare levels, the dipole and the work may therefore be far from a real surface's, and so may the line-up where the crystals hardly bond.", "In the slab of SrBi₂Ta₂O₉, the elements' potentials have shifted from the bulk's by amounts that differ by 0.31 eV, and their mean places its edges.", "SrBi₂Ta₂O₉'s bare levels, and so the dipole, are those of its partly filled plane, and may be far from a real surface's. So may the line-up, where the crystals hardly bond.", "The joined cell has rearranged, moving an atom of O in SrBi₂Ta₂O₉ by 2.0 Å, and another search could end elsewhere."]}, "run_times": ["structure search with the learned potential PET-MAD and D3 (133 atoms): 448 s on 16 vCPUs (AMD EPYC).", "r²SCAN+rVV10 potentials and edges of a bulk crystal in our DFT code, 2 runs (14 to 28 atoms): 15 to 16 s each on 16 vCPUs (AMD EPYC).", "HSE06 band edges of a bulk crystal in our DFT code (14 atoms): 31 s on 16 vCPUs (AMD EPYC).", "HSE06 band edges of a bulk crystal in our DFT code (28 atoms): 33 s on 60 vCPUs (AMD EPYC).", "r²SCAN+rVV10 relaxation of a slab in our DFT code, 5 runs (56 to 133 atoms): 68 to 4,300 s each on 16 vCPUs (AMD EPYC, Intel Xeon).", "r²SCAN+rVV10 single point of a slab in our DFT code, 3 runs (56 to 133 atoms): 40 to 834 s each on 16 vCPUs (AMD EPYC, Intel Xeon)."]}